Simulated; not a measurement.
{"property": "energy of slip along a plane", "host": "AlN", "host_structure": "wurtzite", "slip": "slip by 1/3[1 -1 0 0] on (0 0 0 1), in the glide set", "series": ["The slip by 1/3[1 -1 0 0] on (0 0 0 1), in the glide set in wurtzite crystals", "Slip in wurtzite AlN"], "definition": "It's the generalised stacking-fault energy: the excess over the perfect crystal, for each unit of area, as the crystal above a plane slips on that below. Its highest value is the unstable fault energy, and isn't a dislocation's Peierls barrier. On the straight path the atoms and the cell relax only along the normal. No atom relaxes along the vector, and the plane keeps its smallest cell, so a lower route may exist. Where the plane has unlike gaps between its layers of atoms, the curve is for one of them, which the structure shows.", "method": "r²SCAN, with plane waves and PAW, in a leaning periodic cell of 16 atoms with no vacuum, and one slip plane in its 20 Å. The learned potential PET-MAD mapped 77 shifts, up to 0.6 Å to either side of the straight path. It found no route over 4% lower, and r²SCAN's top fell by under 2% when it was shaken and freed sideways. The plane waves faded out smoothly about a cutoff of 510 eV, with Gaussian smearing of 0.05 eV, and energies are taken to zero width. It was relaxed on 9×9×1 k-points, and its energy is on 15×15×1. The DFT code's search for lower electronic states ran on each final structure, and included magnetic ones. HSE06, PBEsol and LDA repeated the highest points and the end as single points on r²SCAN's structures, at 480, 480 and 480 eV. The structures were scaled by 1.002 for PBEsol and 0.994 for LDA, which brings the pure host to that functional's own volume. HSE06 took the coarser mesh, and its energies add r²SCAN's change from that to the finer one. There is no spin–orbit coupling, and no vibration or temperature. Neighbours are listed out to 2.30 Å, or to 1.22 times the nearest one's distance if that is more.", "known_errors": "The energy of slip hasn't been checked against measurements. Cells half as long again moved six curves' tops by 0.3% on average. A search on a wider grid, with about four times the points, found no lower unbroken path for any of 20 curves drawn at random.", "geometry_r2SCAN": {"vector_in_the_printed_cells_ang": [0.0, 1.794, 0.0], "its_length_ang": 1.794, "gap_between_the_atomic_planes_ang": 0.589}, "straight_path": {"highest_energy_mJ_per_m2": {"r2SCAN": 2485, "HSE06": 2501, "PBEsol": 2358, "LDA": 2485}, "agreement": "The methods agree on the sign. They span 143, or 6% of their mean size.", "its_share_of_the_vector": 0.5, "steepest_slope_r2SCAN_GPa": 43.21, "curve_r2SCAN": {"share_of_the_vector": [0.1, 0.2, 0.3, 0.4, 0.5, 0.6, 0.7, 0.8, 0.9, 1.0], "energy_mJ_per_m2": [360, 1092, 1807, 2299, 2485, 2345, 1901, 1236, 548, 208], "restoring_stress_GPa": [34.95, 43.04, 34.82, 19.31, 1.29, -16.68, -32.12, -40.3, -32.92, 0.0], "expansion_along_the_normal_ang": [0.03, 0.09, 0.15, 0.2, 0.22, 0.22, 0.19, 0.14, 0.09, 0.07], "gap_on_the_mesh_eV": [5.09, 4.34, 3.57, 3.01, 2.77, 2.92, 3.31, 3.83, 4.4, 4.66], "shortest_distance_across_the_plane_ang": ["N–Al 1.82", "N–Al 1.78", "N–Al 1.75", "N–Al 1.74", "N–Al 1.74", "N–Al 1.75", "N–Al 1.76", "N–Al 1.78", "N–Al 1.82", "N–Al 1.89"]}, "at_the_highest_point_r2SCAN": {"on_the_coarser_mesh_mJ_per_m2": 2485, "nearest_inequivalent_atoms": [{"element": "N", "height_ang": -2.88, "neighbours_ang": "1 Al at 1.886, 3 Al at 1.894", "bader_charge_e": -2.49}, {"element": "Al", "height_ang": -2.27, "neighbours_ang": "1 N at 1.875, 3 N at 1.894", "bader_charge_e": 2.5}, {"element": "N", "height_ang": -0.39, "neighbours_ang": "2 Al at 1.742, 1 Al at 1.875", "bader_charge_e": -2.47}, {"element": "Al", "height_ang": 0.39, "neighbours_ang": "2 N at 1.742, 1 N at 1.885", "bader_charge_e": 2.47}, {"element": "N", "height_ang": 2.28, "neighbours_ang": "1 Al at 1.885, 3 Al at 1.895", "bader_charge_e": -2.51}, {"element": "Al", "height_ang": 2.89, "neighbours_ang": "1 N at 1.886, 3 N at 1.895", "bader_charge_e": 2.5}], "cell_ang": [[3.107, 0.0, 0.0], [1.554, 2.691, 0.0], [0.0, 0.897, 20.139]], "atoms_ang": ["Al 1.554 0.897 0.289", "N 1.554 0.897 2.175", "Al 3.107 1.794 2.786", "N 3.107 1.794 4.672", "Al 1.554 0.897 5.283", "N 1.554 0.897 7.170", "Al 3.107 1.794 7.778", "N 3.107 1.794 9.653", "Al 1.554 1.794 10.441", "N 1.554 1.794 12.326", "Al 3.107 2.691 12.936", "N 3.107 2.691 14.822", "Al 1.554 1.794 15.433", "N 1.554 1.794 17.319", "Al 3.107 2.691 17.930", "N 3.107 2.691 19.817"]}}, "energy_at_the_straight_path's_end_mJ_per_m2": {"r2SCAN": 208, "HSE06": 228, "PBEsol": 192, "LDA": 197}, "perfect_crystal_r2SCAN": {"space_group": "P6_3mc (186)", "unstrained_cell_to_which_the_indices_refer": {"a_ang": 3.107, "b_ang": 3.107, "c_ang": 4.979, "alpha": 90.0, "beta": 90.0, "gamma": 120.0}, "bulk_modulus_at_fixed_shape_and_sites_GPa": 211, "unstrained_gap_eV": 4.91, "atoms": [{"element": "Al", "neighbours_ang": "3 N at 1.888, 1 N at 1.900", "bader_charge_e": 2.5}, {"element": "N", "neighbours_ang": "3 Al at 1.888, 1 Al at 1.900", "bader_charge_e": -2.5}]}, "run_times": ["r²SCAN relaxation of the perfect crystal, in the DFT code (4 atoms): 10 s on 8 vCPUs (AMD EPYC).", "a search of paths of slip on the learned potential PET-MAD (12 atoms): 21 s on 16 vCPUs (AMD EPYC).", "r²SCAN single points of the perfect crystal, in the DFT code (16 atoms): 13 s on 8 vCPUs (Intel Xeon).", "r²SCAN relaxations and single points along a slip, in the DFT code, 2 runs (16 atoms): 52 to 887 s each on 16 vCPUs (Intel Xeon).", "HSE06 single points on r²SCAN's structures, in the DFT code (16 atoms): 77 s on 16 vCPUs (AMD EPYC).", "PBEsol search for the perfect crystal's volume, in the DFT code (4 atoms): 4 s on 8 vCPUs (AMD EPYC).", "PBEsol single points on r²SCAN's structures, in the DFT code (16 atoms): 55 s on 16 vCPUs (Intel Xeon).", "LDA search for the perfect crystal's volume, in the DFT code (4 atoms): 4 s on 8 vCPUs (AMD EPYC).", "LDA single points on r²SCAN's structures, in the DFT code (16 atoms): 35 s on 16 vCPUs (Intel Xeon)."]}